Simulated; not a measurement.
{"material": "Fdd2 Au₂O₃(010) on F-43m AlSb(110)", "family": "junctions of semiconductors and insulators", "design": {"substrate": "AlSb", "film": "Au2O3", "fit": 1}, "method": "One abrupt interface between two stoichiometric slabs in vacuum, at 0 K, with the film strained to the substrate. Indices are on the axes of each space group's standard setting. Each crystal was relaxed beforehand in r²SCAN+rVV10 in VASP. The learned potential PET-MAD ranked its faces and endings, and with D3 chose the arrangement, and but for magnetic metals and some other magnets set the film's thinning and inner displacements and each slab's far face, which DFT holds as they are. r²SCAN+rVV10 in our DFT code (PAW, 480 eV, dipole correction) relaxed up to 6 Å on each side of the interface, and the same atoms of each slab alone, for up to three pairs of endings. The values are those of the pair with the highest work of separation less the cost of its two cuts, which is the potential's less what the bare slabs gain in DFT. Band edges are those of the unstrained bulk crystals in HSE06, plus any spin–orbit shift from r²SCAN in VASP, lined up by the atoms' potentials in each slab's middle, and followed to the interface along any field there.", "check_against_measurements": {"summary": "The valence offsets were compared with published measurements on 103 pairs, whatever face was measured, and the conduction offsets on 40, many of them derived from measured gaps. They were 0.91 and 0.93 eV off (root mean square). Half of the valence offsets were within 0.38 eV, but 19 missed by over 1 eV, and the worst by 3.9 eV. Sorted afterwards, those with a face that is said to be made neutral by a partly filled plane, or with a warning of a field, did no better than predicting no change, and those with a gap of over 6 eV were about 1.2 eV off. The work and the dipole are unchecked. About a fifth of the library was added after this comparison: most of its magnets, ordered alloys and semimetals, every crystal of over 24 atoms, and those with Pr, Nd or a noble gas.", "properties": {"valence offset": {"bar": "missed, with a mean error in a change of 0.92 eV, against a bar of 0.35 and 1.76 for predicting no change", "least_change_taken_as_resolved": "0.95 eV"}, "conduction offset": {"bar": "missed, with a mean error in a change of 0.70 eV, against a bar of 0.35 and 1.42 for predicting no change", "least_change_taken_as_resolved": "0.95 eV"}}}, "known_limit": "Our DFT code often warns that a k-mesh, which is shifted off Γ, lacks the crystal's symmetry. For 107 bulk crystals with that warning, the HSE06 gaps were within 0.1 eV of VASP's. Its effect on the slabs is untested.", "warnings": ["Nothing tests how far the two crystals would react in time, or whether this interface could be grown. Other faces, endings or oxygen contents can give very different values."], "caution": "Some of these results are doubtful; see the notes after them.", "substrate": {"formula": "AlSb", "space_group": "F-43m", "lattice_lengths_A": [6.165, 6.165, 6.165], "face": "(110)", "cells_in_the_ending": 1, "outer_planes_before_relaxing": "AlSb, AlSb at 2.2 Å", "on_the_relaxed_bare_face": "each element's outermost atom lies at a depth of 0.0 Å for Sb and 0.8 Å for Al", "hse06_gap_eV": 1.55, "r2scan_rvv10_gap_without_spin_orbit_coupling_eV": 1.45, "spin_orbit_coupling_included": true, "bare_ionisation_energy_eV": 5.07, "bare_electron_affinity_eV": 3.51}, "film": {"formula": "Au2O3", "space_group": "Fdd2", "lattice_lengths_A": [10.542, 12.862, 3.847], "face": "(010)", "cells_in_the_ending": 1, "outer_planes_before_relaxing": "O, Au at 0.5 Å, O at 1.1 Å, Au at 1.6 Å", "on_the_relaxed_bare_face": "each element's outermost atom lies at a depth of 0.0 Å for O and 0.5 Å for Au", "note": "The lattice lengths are the unstrained crystal's, and the bare levels the strained film's.", "hse06_gap_eV": 2.5, "r2scan_rvv10_gap_without_spin_orbit_coupling_eV": 1.28, "spin_orbit_coupling_included": true, "bare_ionisation_energy_eV": 7.57, "bare_electron_affinity_eV": 5.07}, "fit": "4 cells of Au₂O₃(010) on 3 of AlSb(110), with [001] along [1-1-2], in 80.6 Å² and 206 atoms; the film is strained by +1.3% and −1.9% in the plane and +0.2% along its normal", "values": {"valence_offset_eV": -0.58, "conduction_offset_eV": 0.36, "work_of_separation_J_per_m2": 2.94, "shortest_distance_across_A": 1.71, "interface_dipole_eV": 1.92, "alignment": "straddling (type I), with the lower conduction edge in AlSb and the higher valence edge in AlSb"}, "standard_errors": {}, "definitions": {"valence_offset_eV": "The film's valence edge less the substrate's.", "conduction_offset_eV": "The film's conduction edge less the substrate's.", "work_of_separation_J_per_m2": "The energy to part the interface into two relaxed slabs, with the film still strained.", "shortest_distance_across_A": "The shortest distance between an atom of the substrate and one of the film.", "interface_dipole_eV": "How far joining raises the film's levels against the substrate's, from where a common vacuum level puts them."}, "search": ["the learned potential PET-MAD, with D3's dispersion, relaxed 32 placings, and has a work of separation of 3.06 J/m² for this one", "AlSb ends, before relaxing and in one cell of its face, in AlSb, AlSb at 2.2 Å", "Au₂O₃ ends, before relaxing and in one cell of its face, in O, Au at 0.5 Å, O at 1.1 Å, Au at 1.6 Å"], "other_endings": [], "bonding": "shortest distance across 1.71 Å (O–Al, the film's atom first); contacts within 1.17 times their covalent radii and 0.7 Å of both atoms' shortest: O–Al 7.4 per nm² at 1.71–1.89 Å, O–Sb 3.7 per nm² at 2.04–2.18 Å, Au–Al 1.2 per nm² at 2.44 Å, Au–Sb 3.7 per nm² at 2.59–2.74 Å", "structure": {"cell_A": [[4.359, 6.165, 0.0], [-8.719, 6.165, 0.0], [0.0, 0.0, 60.48]], "symbols": "Al Sb Al Sb Al Sb Al Sb Al Sb Al Sb Al Sb Al Sb Al Sb Al Sb Al Sb Al Sb Al Sb Al Sb Al Sb Al Sb Al Sb Al Sb Al Sb Al Sb Al Sb Al Sb Al Sb Al Sb Al Sb Al Sb Al Sb Al Sb Al Sb Al Sb Al Sb Al Sb Al Sb O Au O Au O O Au O Au O O Au O Au O O Au O Au O O Au O Au O O Au O Au O O Au O Au O O Au O Au O O Au O Au O O Au O Au O O Au O Au O O Au O Au O O Au O Au O O Au O Au O O Au O Au O O Au O Au O O Au O Au O O Au O Au O O Au O Au O O Au O Au O O Au O Au O O Au O Au O O Au O Au O O Au O Au O O Au O Au O O Au O Au O O Au O Au O O Au O Au O", "substrate_atoms": 66, "positions_from_the_learned_potential_A": [[-4.37, 6.65, 8.69], [-2.18, 7.9, 7.88], [-2.18, 9.22, 10.21], [-4.36, 10.77, 10.35], [-4.36, 6.19, 12.51], [-2.18, 7.74, 12.46], [-2.18, 9.25, 14.66], [-4.36, 10.79, 14.66], [-4.36, 6.17, 16.84], [-2.18, 7.71, 16.84], [-2.18, 9.25, 19.02], [-4.36, 10.79, 19.02], [-4.36, 6.17, 21.2], [-2.18, 7.71, 21.2], [-2.18, 9.25, 23.38], [-4.36, 10.79, 23.38], [-4.44, 6.18, 25.52], [-2.19, 7.55, 25.37], [-2.24, 9.25, 27.34], [-4.3, 10.77, 27.9], [-5.08, 5.79, 29.85], [-1.9, 7.58, 29.34], [-0.01, 0.49, 8.69], [-6.54, 7.9, 7.88], [-6.54, 9.22, 10.21], [0.0, 4.61, 10.35], [-0.0, 0.02, 12.51], [-6.54, 7.74, 12.46], [-6.54, 9.25, 14.66], [0.0, 4.62, 14.66], [0.0, 0.0, 16.84], [-6.54, 7.71, 16.84], [-6.54, 9.25, 19.02], [0.0, 4.62, 19.02], [-8.72, 6.17, 21.2], [-6.54, 7.71, 21.2], [2.18, 3.08, 23.38], [0.0, 4.62, 23.38], [-4.36, 12.31, 25.63], [-6.58, 7.74, 25.6], [2.12, 3.22, 27.71], [-0.02, 4.77, 27.89], [-4.51, 11.55, 30.56], [-6.75, 7.83, 29.88], [-0.01, 6.65, 8.69], [-2.18, 1.73, 7.88], [-2.18, 3.06, 10.21], [-4.36, 4.61, 10.35], [-0.0, 6.19, 12.51], [-2.18, 1.57, 12.46], [-2.18, 3.08, 14.66], [-4.36, 4.62, 14.66], [0.0, 6.17, 16.84], [-2.18, 1.54, 16.84], [-2.18, 3.08, 19.02], [-4.36, 4.62, 19.02], [0.0, 6.17, 21.2], [-2.18, 1.54, 21.2], [-2.18, 3.08, 23.38], [-4.36, 4.62, 23.38], [0.05, 6.11, 25.6], [-2.17, 1.56, 25.6], [-2.21, 3.17, 27.79], [-4.45, 4.56, 27.61], [-0.58, 5.74, 30.85], [2.15, 7.02, 29.17], [1.97, 6.45, 52.6], [0.12, 6.1, 52.09], [-1.8, 5.79, 51.85], [3.12, 6.0, 51.09], [0.55, 4.84, 50.47], [-4.41, 11.68, 49.45], [-0.75, 5.09, 48.97], [1.86, 6.35, 48.38], [1.55, 3.43, 47.8], [-1.91, 5.26, 47.33], [0.82, 4.49, 46.22], [-1.18, 4.2, 45.76], [-0.86, 7.1, 45.16], [1.95, 4.29, 44.57], [1.57, 6.28, 44.11], [-5.52, 10.14, 43.0], [0.32, 6.6, 42.54], [0.77, 4.78, 41.95], [2.63, 4.97, 41.35], [-0.82, 6.8, 40.89], [1.9, 6.03, 39.78], [-0.09, 5.74, 39.31], [-1.95, 5.56, 38.72], [3.04, 5.83, 38.13], [0.48, 4.74, 37.66], [-4.43, 11.68, 36.56], [-0.78, 5.06, 36.14], [1.91, 6.36, 35.46], [1.56, 3.48, 34.96], [-1.92, 5.24, 34.53], [0.91, 4.54, 33.42], [-1.04, 4.18, 33.02], [-0.92, 7.01, 32.17], [2.14, 4.45, 31.39], [1.19, 6.33, 30.99], [-5.66, 4.91, 52.6], [-3.15, 10.72, 52.09], [-5.07, 10.41, 51.85], [-4.5, 4.46, 51.09], [-2.72, 9.46, 50.47], [-3.32, 3.98, 49.45], [-4.02, 9.71, 48.97], [-5.77, 4.81, 48.38], [-1.72, 8.05, 47.8], [-5.18, 9.88, 47.33], [-2.45, 9.12, 46.22], [-4.45, 8.83, 45.76], [-4.13, 11.72, 45.16], [-1.32, 8.92, 44.57], [-6.06, 4.74, 44.11], [-0.07, 8.59, 43.0], [-2.95, 11.23, 42.54], [-2.5, 9.41, 41.95], [-0.64, 9.59, 41.35], [-4.09, 11.42, 40.89], [-5.72, 4.49, 39.78], [-3.36, 10.37, 39.31], [-5.22, 10.18, 38.72], [-4.59, 4.29, 38.13], [-2.79, 9.37, 37.66], [-3.34, 3.97, 36.56], [-4.06, 9.71, 36.08], [-5.78, 4.81, 35.5], [-1.69, 8.09, 34.95], [-5.23, 9.91, 34.49], [-2.31, 9.23, 33.47], [-4.13, 8.73, 32.66], [-3.92, 11.37, 32.16], [-1.41, 8.89, 31.51], [-5.92, 4.74, 31.03], [-0.21, 3.37, 52.6], [-2.06, 3.01, 52.09], [0.38, 8.87, 51.85], [0.94, 2.92, 51.09], [-1.63, 1.75, 50.47], [-6.59, 8.6, 49.45], [1.43, 8.17, 48.97], [-0.32, 3.27, 48.38], [3.73, 6.51, 47.8], [0.27, 8.34, 47.33], [-1.36, 1.41, 46.22], [1.0, 7.28, 45.76], [-3.04, 4.02, 45.16], [-0.23, 1.21, 44.57], [-0.61, 3.2, 44.11], [-7.7, 7.05, 43.0], [-1.86, 3.52, 42.54], [-1.41, 1.7, 41.95], [0.45, 1.89, 41.35], [-3.0, 3.72, 40.89], [-0.27, 2.95, 39.78], [-2.27, 2.66, 39.31], [0.23, 8.64, 38.72], [0.86, 2.75, 38.13], [-1.7, 1.66, 37.66], [-6.61, 8.59, 36.56], [1.45, 8.16, 36.08], [-0.33, 3.25, 35.51], [3.75, 6.5, 34.8], [0.31, 8.35, 34.45], [-1.37, 1.34, 33.15], [0.99, 7.32, 32.85], [-2.87, 3.8, 32.41], [-0.37, 1.63, 31.05], [-0.4, 3.99, 31.09], [-3.48, 7.99, 52.6], [-5.33, 7.64, 52.09], [-7.25, 7.33, 51.85], [-2.32, 7.54, 51.09], [-4.9, 6.38, 50.47], [-1.14, 7.06, 49.45], [-6.2, 6.63, 48.97], [-3.59, 7.89, 48.38], [-3.9, 4.97, 47.8], [-7.36, 6.8, 47.33], [-4.63, 6.03, 46.22], [-6.63, 5.74, 45.76], [-6.31, 8.64, 45.16], [-3.5, 5.83, 44.57], [-3.88, 7.83, 44.11], [-2.25, 5.51, 43.0], [-5.13, 8.14, 42.54], [-4.68, 6.33, 41.95], [-2.82, 6.51, 41.35], [-6.27, 8.34, 40.89], [-3.54, 7.57, 39.78], [-5.54, 7.28, 39.31], [-7.4, 7.1, 38.72], [-2.41, 7.38, 38.13], [-4.97, 6.28, 37.66], [-1.16, 7.05, 36.56], [-6.22, 6.62, 36.06], [-3.57, 7.9, 35.49], [-3.93, 5.0, 34.91], [-7.3, 6.77, 34.34], [-4.59, 6.08, 33.34], [-6.48, 5.71, 32.81], [-5.9, 8.69, 31.51], [-3.16, 5.45, 31.4], [-3.73, 7.0, 30.06]], "relaxed_positions_A": [[-4.37, 6.65, 8.69], [-2.18, 7.9, 7.88], [-2.18, 9.22, 10.21], [-4.36, 10.77, 10.35], [-4.36, 6.19, 12.51], [-2.18, 7.74, 12.46], [-2.18, 9.25, 14.66], [-4.36, 10.79, 14.66], [-4.36, 6.17, 16.84], [-2.18, 7.71, 16.84], [-2.18, 9.25, 19.02], [-4.36, 10.79, 19.02], [-4.36, 6.17, 21.2], [-2.18, 7.71, 21.2], [-2.18, 9.25, 23.38], [-4.36, 10.79, 23.38], [-4.41, 6.18, 25.52], [-2.17, 7.57, 25.38], [-2.24, 9.27, 27.35], [-4.3, 10.79, 27.93], [-5.03, 5.76, 29.9], [-1.92, 7.57, 29.34], [-0.01, 0.49, 8.69], [-6.54, 7.9, 7.88], [-6.54, 9.22, 10.21], [0.0, 4.61, 10.35], [-0.0, 0.02, 12.51], [-6.54, 7.74, 12.46], [-6.54, 9.25, 14.66], [0.0, 4.62, 14.66], [0.0, 0.0, 16.84], [-6.54, 7.71, 16.84], [-6.54, 9.25, 19.02], [0.0, 4.62, 19.02], [-8.72, 6.17, 21.2], [-6.54, 7.71, 21.2], [2.18, 3.08, 23.38], [0.0, 4.62, 23.38], [-4.37, 12.32, 25.64], [-6.56, 7.74, 25.6], [2.15, 3.19, 27.74], [0.03, 4.77, 27.87], [-4.48, 11.48, 30.63], [-6.72, 7.82, 29.96], [-0.01, 6.65, 8.69], [-2.18, 1.73, 7.88], [-2.18, 3.06, 10.21], [-4.36, 4.61, 10.35], [-0.0, 6.19, 12.51], [-2.18, 1.57, 12.46], [-2.18, 3.08, 14.66], [-4.36, 4.62, 14.66], [0.0, 6.17, 16.84], [-2.18, 1.54, 16.84], [-2.18, 3.08, 19.02], [-4.36, 4.62, 19.02], [0.0, 6.17, 21.2], [-2.18, 1.54, 21.2], [-2.18, 3.08, 23.38], [-4.36, 4.62, 23.38], [0.07, 6.12, 25.59], [-2.16, 1.59, 25.62], [-2.19, 3.21, 27.85], [-4.44, 4.59, 27.63], [-0.61, 5.73, 30.86], [2.23, 6.99, 29.19], [1.95, 6.45, 52.58], [0.1, 6.09, 52.07], [-1.82, 5.79, 51.84], [3.1, 6.0, 51.07], [0.53, 4.83, 50.45], [-4.43, 11.68, 49.44], [-0.77, 5.08, 48.95], [1.84, 6.34, 48.36], [1.53, 3.43, 47.79], [-1.93, 5.25, 47.32], [0.79, 4.49, 46.21], [-1.2, 4.2, 45.74], [-0.88, 7.1, 45.15], [1.93, 4.29, 44.56], [1.55, 6.28, 44.09], [-5.54, 10.13, 42.99], [0.3, 6.6, 42.52], [0.75, 4.78, 41.93], [2.61, 4.97, 41.34], [-0.84, 6.8, 40.87], [1.88, 6.03, 39.76], [-0.11, 5.74, 39.3], [-1.97, 5.56, 38.71], [3.02, 5.83, 38.12], [0.46, 4.74, 37.65], [-4.45, 11.67, 36.54], [-0.8, 5.06, 36.12], [1.89, 6.37, 35.44], [1.54, 3.47, 34.94], [-1.94, 5.24, 34.51], [0.88, 4.51, 33.38], [-1.07, 4.19, 33.0], [-0.9, 7.04, 32.17], [2.1, 4.44, 31.36], [1.19, 6.29, 30.98], [-5.68, 4.9, 52.58], [-3.17, 10.72, 52.07], [-5.09, 10.41, 51.84], [-4.52, 4.46, 51.07], [-2.74, 9.45, 50.45], [-3.34, 3.97, 49.44], [-4.04, 9.71, 48.95], [-5.79, 4.8, 48.36], [-1.74, 8.05, 47.79], [-5.2, 9.88, 47.32], [-2.47, 9.11, 46.21], [-4.47, 8.82, 45.74], [-4.15, 11.72, 45.15], [-1.34, 8.91, 44.56], [-6.08, 4.74, 44.09], [-0.09, 8.59, 42.99], [-2.97, 11.22, 42.52], [-2.52, 9.4, 41.93], [-0.66, 9.59, 41.34], [-4.11, 11.42, 40.87], [-5.74, 4.49, 39.76], [-3.38, 10.36, 39.3], [-5.24, 10.18, 38.71], [-4.61, 4.29, 38.12], [-2.81, 9.36, 37.65], [-3.36, 3.97, 36.54], [-4.07, 9.7, 36.06], [-5.79, 4.81, 35.5], [-1.67, 8.09, 34.93], [-5.25, 9.9, 34.46], [-2.24, 9.22, 33.43], [-4.11, 8.74, 32.69], [-3.92, 11.21, 32.22], [-1.35, 8.9, 31.49], [-5.94, 4.72, 31.04], [-0.23, 3.36, 52.58], [-2.08, 3.01, 52.07], [0.35, 8.87, 51.84], [0.92, 2.92, 51.07], [-1.65, 1.75, 50.45], [-6.61, 8.6, 49.44], [1.41, 8.17, 48.95], [-0.34, 3.26, 48.36], [3.7, 6.51, 47.79], [0.25, 8.34, 47.32], [-1.38, 1.4, 46.21], [0.98, 7.28, 45.74], [-3.06, 4.01, 45.15], [-0.25, 1.21, 44.56], [-0.63, 3.2, 44.09], [-7.72, 7.05, 42.99], [-1.88, 3.51, 42.52], [-1.43, 1.7, 41.93], [0.43, 1.88, 41.34], [-3.02, 3.71, 40.87], [-0.29, 2.95, 39.76], [-2.29, 2.66, 39.3], [0.21, 8.64, 38.71], [0.84, 2.75, 38.12], [-1.72, 1.66, 37.65], [-6.63, 8.59, 36.54], [1.44, 8.16, 36.07], [-0.35, 3.26, 35.49], [3.73, 6.49, 34.81], [0.32, 8.35, 34.42], [-1.37, 1.35, 33.16], [1.0, 7.31, 32.83], [-2.92, 3.86, 32.4], [-0.35, 1.57, 31.14], [-0.43, 3.99, 31.06], [-3.5, 7.99, 52.58], [-5.35, 7.63, 52.07], [-7.27, 7.33, 51.84], [-2.35, 7.54, 51.07], [-4.92, 6.37, 50.45], [-1.16, 7.06, 49.44], [-6.22, 6.62, 48.95], [-3.61, 7.88, 48.36], [-3.92, 4.97, 47.79], [-7.38, 6.8, 47.32], [-4.65, 6.03, 46.21], [-6.65, 5.74, 45.74], [-6.33, 8.64, 45.15], [-3.52, 5.83, 44.56], [-3.9, 7.82, 44.09], [-2.27, 5.51, 42.99], [-5.15, 8.14, 42.52], [-4.7, 6.32, 41.93], [-2.84, 6.51, 41.34], [-6.29, 8.34, 40.87], [-3.56, 7.57, 39.76], [-5.56, 7.28, 39.3], [-7.42, 7.1, 38.71], [-2.43, 7.37, 38.12], [-4.99, 6.28, 37.65], [-1.18, 7.05, 36.54], [-6.24, 6.62, 36.06], [-3.54, 7.92, 35.45], [-3.94, 5.02, 34.92], [-7.33, 6.75, 34.34], [-4.63, 6.14, 33.37], [-6.51, 5.68, 32.83], [-5.94, 8.72, 31.62], [-3.18, 5.57, 31.48], [-3.78, 7.1, 30.08]], "largest_force_eV_per_A": 0.045}, "notes_on_the_results": {"warnings": ["Alone, the slab of Au₂O₃ has states deep in its gap, as a face that isn't fully reconstructed does. Its bare levels, the dipole and the work may therefore be far from a real surface's, and so may the line-up where the crystals hardly bond.", "The joined cell has next to no gap in r²SCAN, so the offsets depend on how the states there are filled.", "The joined cell has rearranged, moving an atom of Al in AlSb by 1.2 Å and an atom of O in Au₂O₃ by 1.3 Å, and another search could end elsewhere.", "The crystals have begun to react or mix, and the values include that. These atoms have lost at least half of their shortest bonds to their own crystal, and are bonded to the other: 1 O of Au₂O₃ (from Au to Al)."]}, "run_times": ["structure search with the learned potential PET-MAD and D3 (206 atoms): 661 s on 16 vCPUs (AMD EPYC).", "r²SCAN+rVV10 potentials and edges of a bulk crystal in our DFT code, 2 runs (2 to 10 atoms): 8 to 10 s each on 16 vCPUs (AMD EPYC).", "HSE06 band edges of a bulk crystal in our DFT code, 2 runs (2 to 10 atoms): 13 to 15 s each on 16 vCPUs (AMD EPYC).", "r²SCAN+rVV10 relaxation of a slab in our DFT code, 3 runs (66 to 206 atoms): 22 to 523 s each on 16 vCPUs (AMD EPYC).", "r²SCAN+rVV10 single point of a slab in our DFT code, 3 runs (66 to 206 atoms): 27 to 347 s each on 16 vCPUs (AMD EPYC)."]}